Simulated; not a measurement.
{"series": "The ideal strength of zinc-blende GaAs in shear on (1 1 1) along [1 1 -2], with a guest on 1 of 8 Ga sites", "what_changes": "the guest", "about": "These values are gathered from the members' own records, and the series may have further members that aren't given here. A pair of members is compared in the methods that have both. The methods disagree on it if two put it in opposite orders, each by more than any stated margin, and it's otherwise too close to tell if one is within that margin. Signs are counted likewise. A percentage is null where the mean size is within the margin. Agreement between methods doesn't show that they're right.", "quantities": [{"quantity": "the peak stress, in GPa", "methods_and_checks": ["The ideal strength is the first peak of the true stress against the engineering strain, along a path that keeps the cell's periodicity and the symmetry that the load leaves. It is an upper bound for a crystal with no defects, and real ones usually fail far below it. But where a guest's first peak comes at under 65% of the strain of the pure host's, its path is followed on, and a clearly higher peak is given in its place, unless the cell keeps a strain of over 5% along the load, or a change in energy of over 0.2 eV, once it's unloaded from there. Each functional followed its own path in VASP 6.6.1 (a patched build), but any value of HSE06's is an estimate from a single point. Earlier instabilities were tested only in the pure host. Values of this sort haven't been checked against measurements."], "members": [{"member": "Be", "note": "HSE06's estimate is rough, since on its coarser k-mesh the same estimate of r²SCAN's own stress is 12% off.", "r2SCAN": 6.7, "PBEsol": 5.3, "RPBE": 5.51, "HSE06": 6.62}, {"member": "B", "note": "HSE06's estimate is rough, since on its coarser k-mesh the same estimate of r²SCAN's own stress is 15% off.", "r2SCAN": 6.52, "PBEsol": 5.1, "RPBE": 5.32, "HSE06": 7.09}, {"member": "C", "note": "HSE06's estimate is rough, since on its coarser k-mesh the same estimate of r²SCAN's own stress is 7% off.", "r2SCAN": 5.29, "PBEsol": 3.87, "RPBE": 4.29, "HSE06": 5.49}, {"member": "Mg", "note": "HSE06's estimate is rough, since on its coarser k-mesh the same estimate of r²SCAN's own stress is 12% off.", "r2SCAN": 4.93, "PBEsol": 3.83, "RPBE": 4.14, "HSE06": 5.26}, {"member": "Al", "note": "The peak is far out, so a distortion that the path forbids may well set in much earlier.", "r2SCAN": 6.4, "PBEsol": 5.0, "RPBE": 5.31, "HSE06": 6.2}, {"member": "Si", "note": "HSE06's estimate is rough, since on its coarser k-mesh the same estimate of r²SCAN's own stress is 13% off. The peak is far out, so a distortion that the path forbids may well set in much earlier.", "r2SCAN": 5.73, "PBEsol": 4.09, "RPBE": 4.55, "HSE06": 5.65}, {"member": "Sc", "note": "In r²SCAN the peak is a later one. The stress has a first peak of 3.48 GPa at a strain of 17.5%, where the guest probably rearranges, and then climbs higher. HSE06's estimate is rough, since on its coarser k-mesh the same estimate of r²SCAN's own stress is 20% off. In r²SCAN the structure changes abruptly, or the stress dips, just past 17.5% strain and 3.48 GPa, so its highest stress may be another form's. The functionals peak at very different strains, so they may not fail in the same way. ", "r2SCAN": 4.06, "PBEsol": 2.74, "RPBE": 3.21, "HSE06": 3.96}, {"member": "Mn", "note": "HSE06's estimate is rough, since on its coarser k-mesh the same estimate of r²SCAN's own stress is 14% off.", "r2SCAN": 5.44, "PBEsol": 4.14, "RPBE": 4.56, "HSE06": 5.78}, {"member": "Zn", "note": "HSE06's estimate is rough, since on its coarser k-mesh the same estimate of r²SCAN's own stress is 11% off.", "r2SCAN": 6.13, "PBEsol": 4.93, "RPBE": 5.05, "HSE06": 6.13}, {"member": "Ge", "note": "HSE06's estimate is rough, since on its coarser k-mesh the same estimate of r²SCAN's own stress is 18% off. The peak is far out, so a distortion that the path forbids may well set in much earlier.", "r2SCAN": 5.7, "PBEsol": 4.1, "RPBE": 4.55, "HSE06": 6.04}, {"member": "Y", "note": "In r²SCAN, PBEsol and RPBE the pure host peaks at a very different strain, so the change may compare unlike ways of failing.", "r2SCAN": 2.24, "PBEsol": 1.82, "RPBE": 2.32, "HSE06": 2.57}, {"member": "Cd", "note": "HSE06's estimate is rough, since on its coarser k-mesh the same estimate of r²SCAN's own stress is 11% off.", "r2SCAN": 5.52, "PBEsol": 4.45, "RPBE": 4.61, "HSE06": 6.11}, {"member": "Sn", "note": "HSE06's estimate is rough, since on its coarser k-mesh the same estimate of r²SCAN's own stress is 15% off. The peak is far out, so a distortion that the path forbids may well set in much earlier.", "r2SCAN": 5.15, "PBEsol": 3.73, "RPBE": 4.22, "HSE06": 5.3}], "agreement": {"margin": 0.2, "all methods": {"on_each_member's_sign": {"agree": 13, "disagree": 0}, "on_each_pair's_order": {"agree": 58, "disagree": 1, "too_close_to_tell": 19}}, "PBEsol against r2SCAN": {"on_each_member's_sign": {"agree": 13, "disagree": 0}, "on_each_pair's_order": {"agree": 64, "disagree": 1, "too_close_to_tell": 13}, "mean_difference": -1.29, "mean_absolute_difference_as_percent_of_the_mean_size": 23.9, "mean_absolute_difference_in_changes_between_members_as_percent_of_their_mean_size": 24.9}, "RPBE against r2SCAN": {"on_each_member's_sign": {"agree": 13, "disagree": 0}, "on_each_pair's_order": {"agree": 65, "disagree": 0, "too_close_to_tell": 13}, "mean_difference": -0.936, "mean_absolute_difference_as_percent_of_the_mean_size": 17.7, "mean_absolute_difference_in_changes_between_members_as_percent_of_their_mean_size": 25.1}, "HSE06 against r2SCAN": {"on_each_member's_sign": {"agree": 13, "disagree": 0}, "on_each_pair's_order": {"agree": 62, "disagree": 1, "too_close_to_tell": 15}, "mean_difference": 0.184, "mean_absolute_difference_as_percent_of_the_mean_size": 4.7, "mean_absolute_difference_in_changes_between_members_as_percent_of_their_mean_size": 24.2}}}, {"quantity": "the peak stress's change from the pure host's, in per cent", "methods_and_checks": ["The ideal strength is the first peak of the true stress against the engineering strain, along a path that keeps the cell's periodicity and the symmetry that the load leaves. It is an upper bound for a crystal with no defects, and real ones usually fail far below it. But where a guest's first peak comes at under 65% of the strain of the pure host's, its path is followed on, and a clearly higher peak is given in its place, unless the cell keeps a strain of over 5% along the load, or a change in energy of over 0.2 eV, once it's unloaded from there. Each functional followed its own path in VASP 6.6.1 (a patched build), but any value of HSE06's is an estimate from a single point. Earlier instabilities were tested only in the pure host. Values of this sort haven't been checked against measurements."], "members": [{"member": "Be", "note": "HSE06's estimate is rough, since on its coarser k-mesh the same estimate of r²SCAN's own stress is 12% off.", "r2SCAN": 5.5, "PBEsol": 5.0, "RPBE": 3.9}, {"member": "B", "note": "HSE06's estimate is rough, since on its coarser k-mesh the same estimate of r²SCAN's own stress is 15% off.", "r2SCAN": 2.5, "PBEsol": 1.1, "RPBE": 0.3}, {"member": "C", "note": "HSE06's estimate is rough, since on its coarser k-mesh the same estimate of r²SCAN's own stress is 7% off.", "r2SCAN": -16.8, "PBEsol": -23.2, "RPBE": -19.0}, {"member": "Mg", "note": "HSE06's estimate is rough, since on its coarser k-mesh the same estimate of r²SCAN's own stress is 12% off.", "r2SCAN": -22.4, "PBEsol": -24.0, "RPBE": -21.8}, {"member": "Al", "note": "The peak is far out, so a distortion that the path forbids may well set in much earlier.", "r2SCAN": 0.7, "PBEsol": -0.8, "RPBE": 0.2}, {"member": "Si", "note": "HSE06's estimate is rough, since on its coarser k-mesh the same estimate of r²SCAN's own stress is 13% off. The peak is far out, so a distortion that the path forbids may well set in much earlier.", "r2SCAN": -9.9, "PBEsol": -18.8, "RPBE": -14.1}, {"member": "Sc", "note": "In r²SCAN the peak is a later one. The stress has a first peak of 3.48 GPa at a strain of 17.5%, where the guest probably rearranges, and then climbs higher. HSE06's estimate is rough, since on its coarser k-mesh the same estimate of r²SCAN's own stress is 20% off. In r²SCAN the structure changes abruptly, or the stress dips, just past 17.5% strain and 3.48 GPa, so its highest stress may be another form's. The functionals peak at very different strains, so they may not fail in the same way. ", "r2SCAN": -36.1, "PBEsol": -45.7, "RPBE": -39.5}, {"member": "Mn", "note": "HSE06's estimate is rough, since on its coarser k-mesh the same estimate of r²SCAN's own stress is 14% off.", "r2SCAN": -14.3, "PBEsol": -17.9, "RPBE": -13.9}, {"member": "Zn", "note": "HSE06's estimate is rough, since on its coarser k-mesh the same estimate of r²SCAN's own stress is 11% off.", "r2SCAN": -3.5, "PBEsol": -2.2, "RPBE": -4.7}, {"member": "Ge", "note": "HSE06's estimate is rough, since on its coarser k-mesh the same estimate of r²SCAN's own stress is 18% off. The peak is far out, so a distortion that the path forbids may well set in much earlier.", "r2SCAN": -10.3, "PBEsol": -18.7, "RPBE": -14.2}, {"member": "Y", "note": "In r²SCAN, PBEsol and RPBE the pure host peaks at a very different strain, so the change may compare unlike ways of failing.", "r2SCAN": -64.7, "PBEsol": -63.9, "RPBE": -56.2}, {"member": "Cd", "note": "HSE06's estimate is rough, since on its coarser k-mesh the same estimate of r²SCAN's own stress is 11% off.", "r2SCAN": -13.1, "PBEsol": -11.7, "RPBE": -13.1}, {"member": "Sn", "note": "HSE06's estimate is rough, since on its coarser k-mesh the same estimate of r²SCAN's own stress is 15% off. The peak is far out, so a distortion that the path forbids may well set in much earlier.", "r2SCAN": -19.0, "PBEsol": -26.1, "RPBE": -20.4}], "agreement": {"margin": 2.0, "all methods": {"on_each_member's_sign": {"agree": 11, "disagree": 0, "too_close_to_tell": 2}, "on_each_pair's_order": {"agree": 67, "disagree": 3, "too_close_to_tell": 8}}, "PBEsol against r2SCAN": {"on_each_member's_sign": {"agree": 11, "disagree": 0, "too_close_to_tell": 2}, "on_each_pair's_order": {"agree": 68, "disagree": 3, "too_close_to_tell": 7}, "mean_difference": -3.5, "mean_absolute_difference_as_percent_of_the_mean_size": 24.0, "mean_absolute_difference_in_changes_between_members_as_percent_of_their_mean_size": 24.1}, "RPBE against r2SCAN": {"on_each_member's_sign": {"agree": 11, "disagree": 0, "too_close_to_tell": 2}, "on_each_pair's_order": {"agree": 69, "disagree": 0, "too_close_to_tell": 9}, "mean_difference": -0.854, "mean_absolute_difference_as_percent_of_the_mean_size": 13.8, "mean_absolute_difference_in_changes_between_members_as_percent_of_their_mean_size": 16.1}}}]}